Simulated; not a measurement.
{"subject": "Diffusion of As in place of Si, with one Si vacancy, along the coincidence interface of tetragonal MoSi2(110) with Si-terminated 3C-SiC(111)", "series": ["Vacancies, alone or with a guest, diffusing along the coincidence interface of tetragonal MoSi2(110) with Si-terminated 3C-SiC(111), in which the moving element changes", "Diffusion of As in place of Si, with one Si vacancy, along interfaces of MoSi2 (C11b), in which the liner or cap changes"], "method": "Plane-wave PAW r²SCAN, at a cutoff of 450 eV, with no spin–orbit coupling, zero-point energy, tunnelling or entropy. The periodic cell has 144 sites and one defect, 9.0 Å from its images. Its size is fixed, as are the atoms at its second interface, 13.5 Å away through the MoSi2 and 10.5 Å on the other side. The perfect crystal's cell has 81 sites, and meshes that are about as dense. The perfect crystal's lowest form was also relaxed in r²SCAN in a cell of 432 sites. That changes its lowest energy by -0.36 eV in r²SCAN, -0.28 eV in PBEsol and -0.29 eV in RPBE, and the segregation energies count from there. The perfect crystal's barriers are still the smaller cell's. A learned potential proposed the defect's forms and the hops between them, some of several atoms at once, from 4.5 Å into the MoSi2, where heights are negative, to 1.0 Å beyond the interface. Any Si site of the SiC in that zone counted as the wire's do. The guest wasn't tried on the other sites of the SiC or inside that, where it may lie lower. An optimiser of ours then relaxed on r²SCAN's forces the forms that might be lowest, and the forms and saddles of the lowest routes, aiming at 0.03 eV/Å, on 6 k-points and with a Gaussian smearing of 0.25 eV. Those runs had no spin. It passed by those of the host's hops that the potential, corrected by the case's DFT results, put about 0.3 eV or more under their route's top. For some lesser hop it found only a path that stays under the route's top, and no saddle. Hops in which atoms pass from site to site in a ring round the cell, or that take an antisite about half its width from the rest of the defect, were left out. Each relaxed hop was traced from end to end, in steps that move no atom by more than about 1 Å, so a short one may have no points but its ends and its top. No frequencies were calculated. Each energy is a single point on 35 k-points, with a search for lower electronic states, extrapolated from a smearing of 0.15 eV. There the program solves a few k-points and interpolates to the rest, and the search's trials take a coarser mesh. The other methods are such single points on r²SCAN's deciding structures, on 35 k-points, scaled to their own volume of MoSi2: PBEsol (390 eV, lengths × 0.9978) and RPBE (390 eV, lengths × 1.0101). Lengths, charges and moments are r²SCAN's. A route is a chain of hops that carries As on without end, at least partly along the named direction, and its migration barrier is its highest point over that defect's lowest form. A guest and its vacancy or extra atom travel together, within about half the cell's width, so routes on which they part are left out. Of the host's atoms only Si was sent from site to site, so forms and routes with antisites weren't sought, though any that turned up count. They could raise or lower the barrier. Each migration barrier counts from the lowest state in its own cell, so where the interface binds the mover it can have a higher one than the crystal and still carry more.", "known_errors": "In random cases without a gap, a second search, twice as hard and on another potential, changed the easiest direction's value by 0.03 eV on average (2% of the mean value), and by over 0.1 eV in 4 of 32, and the other direction's by 0.02 eV on average (1% of the mean value), and by over 0.1 eV in 3 of 32. In tests, mostly of metals' grain boundaries, a new search in a cell of about twice the area changed the easiest direction's value by 0.15 eV on average (8% of the mean value), and by over 0.1 eV in 7 of 12, and the other direction's by 0.13 eV on average (6% of the mean value), and by over 0.1 eV in 3 of 11. One ordered boundary or interface at 0 K isn't a real one, which is more disordered and has many routes. In MoSi2 and WSi2 a defect's energy can converge slowly with the cell's size. So a weak binding's sign may differ at a lower coverage. ", "lab_check": "This sort missed its lab check, of activation energies along wires' interfaces. Differences between liners or caps were off by 0.39 eV, or 128% of their measured size. Real liners and caps are often amorphous, and ours are crystals.", "clean_interface": {"method": "r²SCAN", "surface_cells_of_wire_and_partner": [4, 9], "angle_between_their_shortest_lattice_vectors_deg": 0.1, "wire_strain_percent": 0, "partner_principal_strains_percent": [-2.0, -2.3], "wire_thickness_A": 13.5, "partner_thickness_A": 10.5, "wire_atoms_in_a_full_layer": 12, "wire_atoms_added_at_the_interface": 0, "wires_outer_layers": [{"atoms": 12, "spacing_from_the_partners_first_layer_A": 2.42}], "pairs_across_the_interface": {"Mo-C": {"shortest_A": 3.04}, "Mo-Si": {"shortest_A": 2.52, "within_3.18_A": {"pairs_per_nm2": 9.9, "mean_A": 2.78}}, "Si-C": {"shortest_A": 3.09}, "Si-Si": {"shortest_A": 2.34, "within_2.66_A": {"pairs_per_nm2": 2.8, "mean_A": 2.4}}}, "work_of_separation_J_m2": 3.28, "work_of_parting_one_layer_within_the_wire_J_m2": 4.05, "found_by": "learned potentials' searches over translations and the number of the wire's formula units, with the lowest forms relaxed in r²SCAN. The orientation and termination were chosen, and the interface was kept sharp."}, "in_the_perfect_crystal": [{"defect": "As in place of Si, with one Si vacancy", "searched": {"PET-MAD": {"starts": 42, "forms": 11, "paths": 16}, "r²SCAN": {"forms": 3, "paths": 2}}, "forms": [{"form": "A", "As": {"neighbours_A": {"Mo": [2.57, 2.57, 2.57, 2.57, 2.78], "Si": [2.75, 2.75, 2.75, 2.75, 3.22, 3.22, 3.22, 3.22]}, "next_atom_beyond_those_A": 3.96, "Voronoi_volume_A3": 15.5, "from_the_nearest_Si_site_A": 0.18, "Bader_charge_e": -0.56}, "emptiest_Si_site_before_it_was_emptied": {"neighbours_A": {"Si": [2.58, 2.63, 2.63, 2.63, 2.63, 3.2, 3.2, 3.2, 3.2], "Mo": [2.6, 2.6, 2.6, 2.6, 2.62]}, "next_atom_beyond_those_A": 4.11, "Voronoi_volume_A3": 13.4}, "nearest_atom_to_that_site_now_A": 2.4, "As_to_that_A": 2.4, "over_the_lowest_form_eV": {"r²SCAN": 0.0}}, {"form": "B", "As": {"neighbours_A": {"Mo": [2.54, 2.61, 2.64, 2.64, 2.76], "Si": [2.63, 2.63, 2.69, 2.78, 3.04, 3.04, 3.32, 3.32]}, "next_atom_beyond_those_A": 4.07, "Voronoi_volume_A3": 15.3, "from_the_nearest_Si_site_A": 0.17, "Bader_charge_e": -0.5}, "emptiest_Si_site_before_it_was_emptied": {"neighbours_A": {"Si": [2.58, 2.63, 2.63, 2.63, 2.63, 3.2, 3.2, 3.2, 3.2], "Mo": [2.6, 2.6, 2.6, 2.6, 2.62]}, "next_atom_beyond_those_A": 4.11, "Voronoi_volume_A3": 13.4}, "nearest_atom_to_that_site_now_A": 2.45, "As_to_that_A": 2.46, "over_the_lowest_form_eV": {"r²SCAN": 0.18}}, {"form": "C", "As": {"neighbours_A": {"Mo": [2.58, 2.58, 2.63, 2.63, 2.64], "Si": [2.63, 2.64, 2.64, 2.71, 2.71, 3.21, 3.21, 3.33]}, "next_atom_beyond_those_A": 3.99, "Voronoi_volume_A3": 14.0, "from_the_nearest_Si_site_A": 0.06, "Bader_charge_e": -0.58}, "emptiest_Si_site_before_it_was_emptied": {"neighbours_A": {"Si": [2.58, 2.63, 2.63, 2.63, 2.63, 3.2, 3.2, 3.2, 3.2], "Mo": [2.6, 2.6, 2.6, 2.6, 2.62]}, "next_atom_beyond_those_A": 4.11, "Voronoi_volume_A3": 13.4}, "nearest_atom_to_that_site_now_A": 2.46, "As_to_that_A": 3.14, "over_the_lowest_form_eV": {"r²SCAN": 0.35}}], "main_hops": [{"hop": 1, "between_forms": ["B", "B"], "atoms_that_move_A": [["As", 2.3]], "As_at_the_top": {"neighbours_A": {"Mo": [2.4, 2.4], "Si": [2.45, 2.46]}, "next_atom_beyond_those_A": 2.91, "Voronoi_volume_A3": 16.9, "Bader_charge_e": -0.49}, "top_over_its_two_ends_eV": {"r²SCAN": [0.63, 0.63]}, "top_over_the_lowest_form_eV": {"r²SCAN": 0.81}}, {"hop": 2, "between_forms": ["B", "C"], "atoms_that_move_A": [["Si", 2.43]], "Si_at_the_top": {"neighbours_A": {"Mo": [2.37, 2.4], "Si": [2.38, 2.4]}, "next_atom_beyond_those_A": 2.85, "Voronoi_volume_A3": 16.5, "Bader_charge_e": 0.03}, "top_over_its_two_ends_eV": {"r²SCAN": [0.73, 0.56]}, "top_over_the_lowest_form_eV": {"r²SCAN": 0.91}}], "lowest_route_in_any_direction": {"hops_in_a_repeat": 10, "repeat_A": 4.53, "highest_hop": 2, "migration_barrier_eV": {"r²SCAN": 0.91, "PBEsol": 0.91, "RPBE": 0.83}}}], "at_the_interface": [{"defect": "As in place of Si, with one Si vacancy", "searched": {"PET-MAD": {"starts": 272, "forms": 240, "paths": 260}, "r²SCAN": {"forms": 22, "paths": 14, "further_tops_looked_at": 3}}, "forms": [{"form": "A", "As": {"height_A": -1.12, "neighbours_A": {"Si": [2.5, 2.8, 2.81, 2.83], "Mo": [2.59, 2.6, 2.6, 2.81]}, "next_atom_beyond_those_A": 3.24, "Voronoi_volume_A3": 17.0, "from_the_nearest_Si_site_A": 0.37, "Bader_charge_e": -0.78}, "emptiest_Si_site_before_it_was_emptied": {"height_A": -1.27, "neighbours_A": {"Si": [2.52, 2.56, 2.57, 2.62, 2.87, 2.93, 3.14, 3.18], "Mo": [2.58, 2.61, 2.63, 2.63], "C": [3.15]}, "next_atom_beyond_those_A": 3.47, "Voronoi_volume_A3": 14.1}, "nearest_atom_to_that_site_now_A": 2.27, "As_to_that_A": 2.27, "over_the_lowest_form_eV": {"r²SCAN": 0.0}}, {"form": "B", "As": {"height_A": -1.03, "neighbours_A": {"Si": [2.38, 2.75, 2.75, 2.79], "Mo": [2.6, 2.61, 2.72, 2.77]}, "next_atom_beyond_those_A": 3.22, "Voronoi_volume_A3": 16.9, "from_the_nearest_Si_site_A": 0.04, "Bader_charge_e": -0.8}, "emptiest_Si_site_before_it_was_emptied": {"height_A": -1.27, "neighbours_A": {"Si": [2.52, 2.56, 2.57, 2.62, 2.87, 2.93, 3.14, 3.18], "Mo": [2.58, 2.61, 2.63, 2.63], "C": [3.15]}, "next_atom_beyond_those_A": 3.47, "Voronoi_volume_A3": 14.1}, "nearest_atom_to_that_site_now_A": 2.39, "As_to_that_A": 2.65, "over_the_lowest_form_eV": {"r²SCAN": 0.04}}, {"form": "C", "As": {"height_A": -1.01, "neighbours_A": {"Si": [2.35, 2.79, 2.8, 2.85], "Mo": [2.62, 2.66, 2.73, 2.73]}, "next_atom_beyond_those_A": 3.28, "Voronoi_volume_A3": 17.0, "from_the_nearest_Si_site_A": 0.13, "Bader_charge_e": -0.87}, "emptiest_Si_site_before_it_was_emptied": {"height_A": -1.14, "neighbours_A": {"Mo": [2.58, 2.63, 2.63, 2.69], "Si": [2.58, 2.63, 2.66, 2.66, 2.69]}, "next_atom_beyond_those_A": 2.96, "Voronoi_volume_A3": 14.4}, "nearest_atom_to_that_site_now_A": 2.48, "As_to_that_A": 2.54, "over_the_lowest_form_eV": {"r²SCAN": 0.37}}, {"form": "D", "As": {"height_A": -1.13, "neighbours_A": {"Mo": [2.58, 2.63, 2.68, 2.69], "Si": [2.64, 2.64, 2.73, 2.73, 2.74, 2.9]}, "next_atom_beyond_those_A": 3.22, "Voronoi_volume_A3": 14.9, "from_the_nearest_Si_site_A": 0.08, "Bader_charge_e": -0.48}, "emptiest_Si_site_before_it_was_emptied": {"height_A": -1.12, "neighbours_A": {"Si": [2.46, 2.57, 2.65, 2.66, 2.7], "Mo": [2.56, 2.59, 2.61, 2.67]}, "next_atom_beyond_those_A": 3.21, "Voronoi_volume_A3": 14.3}, "nearest_atom_to_that_site_now_A": 2.44, "As_to_that_A": 4.39, "over_the_lowest_form_eV": {"r²SCAN": 0.84}}, {"form": "E", "As": {"height_A": -1.15, "neighbours_A": {"Mo": [2.53, 2.54, 2.55, 2.68], "Si": [2.68, 2.68, 2.69, 2.73, 2.77, 2.95]}, "next_atom_beyond_those_A": 3.23, "Voronoi_volume_A3": 14.5, "from_the_nearest_Si_site_A": 0.08, "Bader_charge_e": -0.42}, "emptiest_Si_site_before_it_was_emptied": {"height_A": -1.26, "neighbours_A": {"Si": [2.56, 2.58, 2.63, 2.65, 2.72], "Mo": [2.58, 2.58, 2.59, 2.62]}, "next_atom_beyond_those_A": 3.12, "Voronoi_volume_A3": 14.2}, "nearest_atom_to_that_site_now_A": 2.4, "As_to_that_A": 5.09, "over_the_lowest_form_eV": {"r²SCAN": 0.86}}, {"form": "F", "As": {"height_A": -1.11, "neighbours_A": {"Si": [2.59, 2.72, 2.76, 2.8], "Mo": [2.59, 2.64, 2.65, 2.7]}, "next_atom_beyond_those_A": 3.14, "Voronoi_volume_A3": 16.6, "from_the_nearest_Si_site_A": 0.28, "Bader_charge_e": -0.62}, "emptiest_Si_site_before_it_was_emptied": {"height_A": -1.04, "neighbours_A": {"Si": [2.34, 2.62, 2.66, 2.67, 2.7], "Mo": [2.61, 2.62, 2.69, 2.71]}, "next_atom_beyond_those_A": 3.28, "Voronoi_volume_A3": 14.3}, "nearest_atom_to_that_site_now_A": 2.27, "As_to_that_A": 2.52, "over_the_lowest_form_eV": {"r²SCAN": 1.17}}], "main_hops": [{"hop": 1, "between_forms": ["C", "F"], "atoms_that_move_A": [["As", 2.41]], "As_at_the_top": {"height_A": -0.91, "neighbours_A": {"Mo": [2.44, 2.45, 2.61], "Si": [2.53, 2.84], "C": [2.97]}, "next_atom_beyond_those_A": 3.13, "Voronoi_volume_A3": 18.0, "Bader_charge_e": -0.67}, "top_over_its_two_ends_eV": {"r²SCAN": [1.34, 0.54]}, "top_over_the_lowest_form_eV": {"r²SCAN": 1.71}}, {"hop": 2, "between_forms": ["E", "D"], "atoms_that_move_A": [["Si", 2.65]], "Si_at_the_top": {"height_A": -1.01, "neighbours_A": {"Mo": [2.39, 2.4, 2.55], "Si": [2.68, 2.83]}, "next_atom_beyond_those_A": 3.04, "Voronoi_volume_A3": 17.5, "Bader_charge_e": -0.22}, "top_over_its_two_ends_eV": {"r²SCAN": [0.94, 0.96]}, "top_over_the_lowest_form_eV": {"r²SCAN": 1.8}}], "lowest_route_along_[-111]": {"hops_in_a_repeat": 23, "repeat_A": {"[-111]": 4.5, "the normal to [-111]": 7.84}, "highest_hop": 2, "migration_barrier_eV": {"r²SCAN": 1.8, "PBEsol": 1.51, "RPBE": 1.54}}, "lowest_route_along_the_normal_to_[-111]": {"hops_in_a_repeat": 23, "repeat_A": {"[-111]": 4.5, "the normal to [-111]": 7.84}, "highest_hop": 2, "migration_barrier_eV": {"r²SCAN": 1.8, "PBEsol": 1.51, "RPBE": 1.54}}}], "result": {"in the perfect crystal": {"migration_barrier_eV": {"r²SCAN": 0.91, "PBEsol": 0.91, "RPBE": 0.83}}, "along [-111]": {"migration_barrier_eV": {"r²SCAN": 1.8, "PBEsol": 1.51, "RPBE": 1.54}}, "along the normal to [-111]": {"migration_barrier_eV": {"r²SCAN": 1.8, "PBEsol": 1.51, "RPBE": 1.54}}, "segregation_energy_eV_negative_if_bound": {"r²SCAN": -1.01, "PBEsol": -0.81, "RPBE": -0.86}, "easiest_top_over_the_lowest_state_in_the_perfect_crystal_eV": {"r²SCAN": 0.79, "PBEsol": 0.7, "RPBE": 0.68}, "easiest_direction_less_the_perfect_crystal_eV": {"r²SCAN": 0.89, "PBEsol": 0.6, "RPBE": 0.71}, "agreement": "The methods agree on the sign. In r²SCAN, PBEsol and RPBE the migration barrier is higher along the interface. They span 0.29 eV, or 33% of the largest.", "with_the_segregation_energy_counted": {"about": "That difference plus the segregation energy is the change in the activation energy of the flux that this defect carries, while it's dilute and in equilibrium with the perfect crystal. A strongly bound one soon fills its sites, and then gains less. Another defect may carry more.", "easiest_direction_less_the_perfect_crystal_eV": {"r²SCAN": -0.12, "PBEsol": -0.21, "RPBE": -0.15}, "agreement": "The methods agree on the sign. In r²SCAN, PBEsol and RPBE that flux has a lower activation energy along the interface. They span 0.09 eV, or 43% of the largest."}, "log10_rates": {"about": "The common logarithm of (kT/h) exp(−E/kT), per second, with that migration barrier as E. The prefactor is assumed, and entropies and correlation are left out, so it may be off by a few powers of ten. It's for a defect that is already there.", "at_100_C": {"easiest direction": {"r²SCAN": -11.4, "PBEsol": -7.5, "RPBE": -7.9, "spread": 3.9}, "perfect crystal": {"r²SCAN": 0.6, "PBEsol": 0.6, "RPBE": 1.7, "spread": 1.1}}, "at_400_C": {"easiest direction": {"r²SCAN": -0.3, "PBEsol": 1.8, "RPBE": 1.6, "spread": 2.1}, "perfect crystal": {"r²SCAN": 6.3, "PBEsol": 6.3, "RPBE": 6.9, "spread": 0.6}}}}, "structures": {"of": "As in place of Si, with one Si vacancy, at the interface, relaxed in r²SCAN", "cell_A": [[9.0347, 0.0, 0.0], [4.4959, 7.8367, 0.0], [-0.4958, 0.0552, 24.0466]], "interface_at_z_A": 12.02, "symbols": "Mo Mo Mo Mo C C C C C C C C C Si Si Si Si Si Si Si Si Si Si Si Si Si Si Si Si Si Mo Mo Mo Mo Mo Mo Mo Mo Mo Mo Mo Mo Mo Mo Mo Mo Mo Mo Mo Mo C C C C C C C C C C C C C C C C C C C C C C C C C C C Si Si Si Si Si Si Si Si Si Si Si Si Si Si Si Si Si Si Si Si Si Si Si Si Si Si Si Si Si Si Si Si Si Si Si Si Si Si Si Si Si Si Si Si Si Si Si Si Si Si Si Si Si Si Si Si Si Si Si Si Si Si Si Si Si As", "lowest_form_A": [[0.6, 0.37, 23.58], [5.13, 0.35, 23.55], [2.84, 4.3, 23.55], [7.38, 4.29, 23.73], [2.94, 1.72, 21.39], [5.98, 6.99, 21.56], [4.38, 4.33, 21.5], [9.02, 1.74, 21.56], [11.99, 6.96, 21.32], [10.52, 4.35, 21.49], [5.92, 1.68, 21.5], [8.99, 6.99, 21.49], [7.46, 4.34, 21.49], [2.88, 1.68, 23.28], [9.58, 2.96, 23.5], [7.33, 1.66, 23.64], [5.14, 2.99, 23.62], [5.07, 5.56, 23.64], [11.91, 6.91, 23.2], [9.64, 5.6, 23.67], [7.32, 6.86, 23.5], [4.45, 2.6, 20.82], [7.48, 7.83, 20.81], [5.95, 5.2, 20.93], [1.46, 2.62, 20.82], [4.48, 7.85, 20.84], [2.94, 5.21, 20.77], [7.46, 2.6, 20.94], [10.46, 7.82, 20.77], [8.96, 5.22, 20.91], [6.73, 6.15, 1.81], [11.25, 6.15, 1.81], [4.47, 2.23, 1.78], [9.0, 2.23, 1.81], [7.87, 4.16, 4.07], [3.35, 4.15, 4.04], [5.62, 0.24, 4.04], [1.1, 0.24, 4.05], [9.01, 2.16, 6.3], [4.49, 2.16, 6.28], [11.25, 6.08, 6.29], [6.74, 6.08, 6.32], [1.09, 0.18, 8.58], [5.66, 0.18, 8.51], [3.34, 4.07, 8.5], [7.89, 4.06, 8.6], [6.69, 5.97, 10.76], [11.35, 5.92, 10.72], [4.48, 2.19, 10.67], [8.99, 2.06, 10.97], [7.49, 4.44, 13.94], [6.0, 1.85, 13.91], [8.98, 7.06, 13.76], [4.47, 4.45, 13.81], [2.94, 1.81, 13.85], [5.96, 7.06, 13.94], [10.48, 4.43, 13.89], [8.99, 1.82, 14.0], [12.0, 7.06, 13.91], [7.48, 6.15, 16.43], [5.97, 3.55, 16.44], [4.47, 0.93, 16.38], [4.46, 6.14, 16.42], [2.96, 3.53, 16.38], [1.47, 0.93, 16.44], [10.47, 6.15, 16.38], [8.98, 3.55, 16.47], [7.48, 0.93, 16.45], [7.46, 7.85, 18.94], [5.95, 5.26, 19.0], [4.46, 2.63, 18.93], [4.47, 7.87, 18.95], [2.94, 5.24, 18.89], [1.45, 2.64, 18.94], [10.46, 7.86, 18.9], [8.98, 5.26, 18.99], [7.47, 2.62, 19.01], [8.99, 7.47, 1.74], [2.21, 0.92, 1.71], [4.49, 7.47, 1.71], [6.73, 0.89, 1.77], [6.74, 3.54, 1.83], [4.44, 4.84, 1.77], [2.24, 3.53, 1.74], [8.99, 4.84, 1.83], [10.14, 5.47, 4.03], [7.85, 6.76, 4.04], [5.62, 5.47, 4.04], [12.37, 6.76, 4.04], [7.89, 1.55, 4.04], [5.59, 2.84, 4.03], [3.36, 1.55, 4.02], [10.12, 2.84, 4.04], [2.23, 3.47, 6.3], [8.99, 4.77, 6.33], [6.75, 3.48, 6.3], [4.46, 4.77, 6.29], [4.49, 7.39, 6.3], [6.74, 0.85, 6.31], [8.99, 7.39, 6.3], [2.22, 0.85, 6.3], [3.38, 1.45, 8.55], [10.12, 2.76, 8.61], [7.9, 1.48, 8.55], [5.62, 2.79, 8.55], [5.63, 5.41, 8.56], [12.39, 6.68, 8.57], [10.13, 5.42, 8.6], [7.9, 6.71, 8.63], [9.05, 4.66, 10.84], [2.3, 0.76, 10.77], [4.52, 7.24, 10.86], [6.71, 3.46, 10.86], [4.48, 4.7, 10.73], [2.26, 3.37, 10.83], [8.97, 5.28, 13.22], [7.52, 2.71, 13.28], [10.52, 7.96, 13.29], [6.03, 5.34, 13.2], [4.47, 2.69, 13.16], [7.42, 7.91, 13.19], [2.94, 5.32, 13.17], [1.41, 2.68, 13.27], [4.47, 7.95, 13.3], [8.97, 7.03, 15.74], [7.48, 4.41, 15.81], [5.99, 1.82, 15.79], [5.96, 7.03, 15.81], [4.47, 4.42, 15.73], [2.95, 1.8, 15.75], [12.0, 7.03, 15.8], [10.48, 4.4, 15.78], [8.99, 1.8, 15.86], [4.47, 0.9, 18.28], [7.47, 6.11, 18.33], [5.97, 3.52, 18.34], [1.47, 0.9, 18.32], [4.46, 6.12, 18.31], [2.96, 3.51, 18.27], [7.48, 0.9, 18.33], [10.46, 6.12, 18.28], [8.97, 3.52, 18.36], [6.56, 0.65, 10.91]], "top_of_the_easiest_route_A": [[0.6, 0.37, 23.58], [5.13, 0.35, 23.55], [2.84, 4.3, 23.55], [7.38, 4.29, 23.73], [2.94, 1.72, 21.39], [5.98, 6.99, 21.56], [4.38, 4.33, 21.5], [9.02, 1.74, 21.56], [11.99, 6.96, 21.32], [10.52, 4.35, 21.49], [5.92, 1.68, 21.5], [8.99, 6.99, 21.49], [7.46, 4.34, 21.49], [2.88, 1.68, 23.28], [9.58, 2.96, 23.5], [7.33, 1.66, 23.64], [5.14, 2.99, 23.62], [5.07, 5.56, 23.64], [11.91, 6.91, 23.2], [9.64, 5.6, 23.67], [7.32, 6.86, 23.5], [4.45, 2.6, 20.82], [7.48, 7.83, 20.81], [5.95, 5.2, 20.93], [1.46, 2.62, 20.82], [4.48, 7.85, 20.84], [2.94, 5.21, 20.77], [7.46, 2.6, 20.94], [10.46, 7.82, 20.77], [8.96, 5.22, 20.91], [6.73, 6.19, 1.81], [11.25, 6.19, 1.81], [4.47, 2.26, 1.78], [9.0, 2.27, 1.81], [7.86, 4.23, 4.06], [3.34, 4.22, 4.04], [5.61, 0.31, 4.04], [1.1, 0.31, 4.04], [8.99, 2.27, 6.29], [4.48, 2.26, 6.28], [11.25, 6.19, 6.29], [6.73, 6.18, 6.29], [1.1, 0.31, 8.5], [5.62, 0.32, 8.51], [3.34, 4.23, 8.51], [7.88, 4.22, 8.56], [6.78, 6.08, 10.79], [11.25, 6.2, 10.78], [4.5, 2.33, 10.63], [8.96, 2.31, 10.89], [7.46, 4.35, 13.96], [5.99, 1.72, 13.83], [8.96, 6.95, 13.84], [4.46, 4.34, 13.82], [2.93, 1.7, 13.79], [5.92, 6.97, 13.98], [10.48, 4.34, 13.91], [8.98, 1.77, 14.06], [12.01, 6.98, 13.88], [7.46, 6.09, 16.45], [5.96, 3.47, 16.43], [4.46, 0.86, 16.37], [4.44, 6.07, 16.43], [2.96, 3.46, 16.38], [1.47, 0.87, 16.46], [10.47, 6.09, 16.39], [8.97, 3.5, 16.49], [7.47, 0.86, 16.45], [7.46, 7.82, 18.94], [5.94, 5.22, 19.0], [4.46, 2.6, 18.93], [4.46, 7.84, 18.95], [2.94, 5.21, 18.9], [1.44, 2.61, 18.94], [10.46, 7.82, 18.9], [8.98, 5.23, 19.0], [7.46, 2.59, 19.01], [8.99, 7.51, 1.74], [2.21, 0.95, 1.71], [4.48, 7.5, 1.71], [6.72, 0.93, 1.77], [6.74, 3.58, 1.83], [4.44, 4.88, 1.77], [2.23, 3.57, 1.74], [8.99, 4.88, 1.82], [10.14, 5.54, 4.03], [7.84, 6.84, 4.03], [5.61, 5.54, 4.03], [12.37, 6.84, 4.04], [7.88, 1.62, 4.03], [5.59, 2.91, 4.03], [3.36, 1.62, 4.01], [10.12, 2.91, 4.04], [2.22, 3.58, 6.3], [8.99, 4.88, 6.32], [6.75, 3.58, 6.3], [4.46, 4.88, 6.3], [4.47, 7.49, 6.3], [6.74, 0.96, 6.29], [8.99, 7.5, 6.29], [2.21, 0.95, 6.31], [3.31, 1.6, 8.58], [10.1, 2.91, 8.61], [7.9, 1.6, 8.58], [5.6, 2.93, 8.49], [5.6, 5.56, 8.59], [12.39, 6.84, 8.62], [10.15, 5.55, 8.6], [7.85, 6.82, 8.56], [8.93, 7.62, 10.72], [5.98, 8.34, 11.01], [6.69, 0.9, 10.76], [4.4, 4.94, 10.77], [2.26, 3.5, 10.79], [9.1, 4.94, 10.92], [8.96, 5.18, 13.28], [7.53, 2.63, 13.31], [10.49, 7.79, 13.17], [5.99, 5.27, 13.23], [4.46, 2.58, 13.13], [7.4, 7.76, 13.21], [2.92, 5.23, 13.18], [1.38, 2.6, 13.23], [4.47, 7.92, 13.37], [8.96, 6.96, 15.76], [7.46, 4.35, 15.82], [5.98, 1.73, 15.75], [5.94, 6.96, 15.84], [4.46, 4.34, 15.74], [2.94, 1.72, 15.72], [11.99, 6.97, 15.79], [10.48, 4.34, 15.78], [8.98, 1.75, 15.9], [4.46, 0.86, 18.27], [7.46, 6.08, 18.34], [5.96, 3.47, 18.33], [1.47, 0.87, 18.32], [4.45, 6.08, 18.32], [2.95, 3.47, 18.27], [7.47, 0.86, 18.33], [10.46, 6.08, 18.29], [8.96, 3.49, 18.36], [6.68, 3.55, 10.89]]}, "run_times": ["search for forms and paths on the learned potential PET-MAD (143 atoms): 1,413 s on 16 vCPUs (AMD EPYC).", "r²SCAN relaxations of forms, paths and saddles in the DFT code, 10 runs (143 atoms): 15 to 209 s each on one H100.", "force constants on the learned potential PET-MAD, from which DFT's optimiser starts, 8 runs (143 atoms): 33 to 291 s each on 8 vCPUs (AMD EPYC, Intel Xeon).", "search for forms and paths on the learned potential PET-MAD, 10 runs (80 to 143 atoms): 2 to 117 s each on 8 vCPUs (AMD EPYC, Intel Xeon).", "r²SCAN single point, with a search for lower electronic states, in the DFT code, 10 runs (143 to 432 atoms): 33 to 69 s each on one H100.", "PBEsol stresses of the perfect crystal, for its lattice, in the DFT code (3 atoms): 20 s on 16 vCPUs (AMD EPYC).", "PBEsol single point, with a search for lower electronic states, in the DFT code, 5 runs (143 to 432 atoms): 19 to 35 s each on one H100.", "RPBE stresses of the perfect crystal, for its lattice, in the DFT code (3 atoms): 19 s on 16 vCPUs (AMD EPYC).", "RPBE single point, with a search for lower electronic states, in the DFT code, 5 runs (143 to 432 atoms): 19 to 32 s each on one H100.", "r²SCAN single point, with a search for lower electronic states, in the DFT code (144 atoms): 37 s on one H200.", "PBEsol single point, with a search for lower electronic states, in the DFT code (144 atoms): 16 s on one H200.", "RPBE single point, with a search for lower electronic states, in the DFT code (144 atoms): 18 s on one H200.", "r²SCAN relaxations of forms, paths and saddles in the DFT code, 3 runs (80 atoms): 253 to 611 s each on 8 vCPUs (AMD EPYC 9755).", "r²SCAN single point, with a search for lower electronic states, in the DFT code, 7 runs (80 to 81 atoms): 231 to 404 s each on 8 vCPUs (AMD EPYC, AMD EPYC 9755, Intel Xeon, Intel Xeon 6975P-C).", "PBEsol single point, with a search for lower electronic states, in the DFT code, 5 runs (80 to 81 atoms): 78 to 156 s each on 8 vCPUs (AMD EPYC, AMD EPYC 9755).", "RPBE single point, with a search for lower electronic states, in the DFT code, 5 runs (80 to 81 atoms): 99 to 194 s each on 8 vCPUs (AMD EPYC, AMD EPYC 9755).", "r²SCAN relaxation (80 atoms): 180 s on 8 vCPUs (Intel Xeon).", "rev-vdW-DF2 stresses of the perfect crystal, for its lattice, in the DFT code (3 atoms): 36 s on 16 vCPUs (Intel Xeon).", "rev-vdW-DF2 single point, with a search for lower electronic states, in the DFT code, 2 runs (80 to 81 atoms): 107 to 112 s each on 8 vCPUs (AMD EPYC).", "r²SCAN relaxation (431 atoms): 18 s on one H100.", "rev-vdW-DF2 single point, with a search for lower electronic states, in the DFT code, 2 runs (431 to 432 atoms): 26 to 34 s each on one H100."]}